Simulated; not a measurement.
{"film": "amorphous In–Ga–Zn oxide (In:Ga:Zn = 1:3:6)", "defect": "one F in place of an O", "series": "F atoms in place of O in amorphous In–Ga–Zn oxide (In:Ga:Zn = 1:3:6), from site to site", "method": "Plane-wave PAW DFT in our DFT code, at the one k-point (¼, ¼, ¼) and at the film's own fixed lattice. r²SCAN found the structures, with the middle of a smooth cutoff at 330 eV in the searches and then at 540 eV. HSE06, DD-PBE0 and HISS are single points at those structures, at 510 eV. DD-PBE0 has 1/ε∞ = 0.288 of exact exchange, by the film's calculated ε∞, and HISS is a double range-separated hybrid. An even number of electrons was relaxed without spin, and then tested for a lower magnetic state in r²SCAN, but not in the hybrids. \"HSE06, relaxed\" is no single point, but has each structure converged again in HSE06. At each charge DFT relaxed starting structures about the site. Where a first round of those gave a form of the wanted sort, with an even number of electrons, a learned potential proposed more. The lowest form of that sort was taken, which needn't be the lowest in the cell. Where hops were searched, it then settled, step by step, into any lower minimum that it reaches with its charge kept, either over less than 0.2 eV or, if that minimum is no hop away, by a way no higher than its lowest hop. The film wasn't annealed about it. At +1 it's the ion F⁻ at the chosen O's site, or within 2.5 Å of it. At −1, r²SCAN searched for a form that traps two further electrons on metals, of which one lies within 4.2 Å of that site or of the ion. Where there is none, or the level (+1/−1) lies over the conduction edge, it's a shallow donor as far as this search shows, and any such trap is at most metastable. Its starts had the ion at or beside its site, so that form and level are for an ion that has had no time to diffuse away. Parting into a neutral vacancy and a distant ion is often lower, and is estimated apart, where both were calculated. That adds the vacancy's formation energy to that of the added ion that is its cell's lowest in r²SCAN, with no interaction or barrier. Charge 0 wasn't searched, since all three traps of one electron that we tested gave it to the band in a larger cell. A hop moves the defect by over 1.5 Å, or changes which anions are bonded to each other. It keeps its charge all the way, and in r²SCAN has a barrier back of at least 0.15 eV. Ways on which the charge leaves for a band weren't aimed at, and don't count. A move of under 2.5 Å counts only if the ion both loses a metal and gains one. Changing places with an O was hardly searched. A hop may only cross the void that it's in, and leaving that can take several times as much, so the lowest doesn't show how mobile it is. Its hops were aimed at places between the film's atoms. Most leave its own site vacant, though an O may move in. Those by way of a second vacancy, which may be far lower, weren't searched. A hop's barrier is r²SCAN's highest saddle over the start, with no zero-point energy or correction for images. Where it has several, those within 0.1 eV of that one were tested too, and some lower ones, as where its prefactor is large. Its rate adds the waiting time over any of them that lengthens the wait by a quarter or more in some method. An untested one may still be the slowest. A rate is along that one way, and counts no time in any minimum but the start. A hop's end may fall further. A single hop may be undone, so these aren't the activation energies of diffusion. Climbing-image nudged elastic bands (NEBs) ran towards the likeliest neighbouring minima. A saddle was sought at each hump, and any that converged was relaxed down both sides, until saddles, or NEBs with no hump, joined the two ends, or a few rounds had run. The lowest hops found are given, with each sort of end in turn. Rates are from harmonic transition-state theory with quantum modes and no thermal expansion, times Skodje and Truhlar's tunnelling factor for a parabolic barrier. A prefactor is one saddle's rate divided by exp(−barrier/kT), so it includes the zero-point energy, which the barrier leaves out. Every method's rate has r²SCAN's prefactor, in which any other mode within 15 cm⁻¹ of zero counts as 15. The modes are the whole cell's, at the lower cutoff. Structures and charges are r²SCAN's. A way that was still unjoined after a few rounds of NEBs was dropped, unless those put it under every joined hop, in which case more were run. In, Ga and Zn count as bonded to O, F or N within 2.65, 2.35 and 2.5 Å, and to Cl within 0.35 more. Two anions are bonded within 2.1 Å, or 2.3 with Cl. A metal's count of O leaves out an added O₂. Its bond to O is broken or made if it passes that length by 0.15 Å on both sides.", "film's_making": "The film is modelled by 8 cubic, periodic and stoichiometric cells of 154 atoms, with no surface and no hydrogen of their own. A learned potential cooled each from a melt, at 10 K/ps from 1,900 to 700 K, at no pressure. r²SCAN relaxed the cells to zero pressure, though a cube keeps a shear stress of about 1 GPa, and aged them: it put a vacancy (neutral, and +2) or a proton at each O, or a hydride beside each metal atom, relaxed, undid that and relaxed again, and kept any form that was over 0.04 eV lower with no O–O or metal–metal bond. A wider search can still find lower ones. A sputtered or ALD film isn't made so, and its structure may differ.", "known_errors": "At 14 sites of seven such defects in two compositions, r²SCAN's search was repeated with about twice the starts and paths. Two, of F and Cl in an O's place, found lower starts and hadn't ended. Of the others' 14 lowest barriers, eight stayed within 0.05 eV, and six fell, by 3 to 23%, so a lower hop is often missed. Converged again in cells four times as large, in r²SCAN at the lower cutoff, 13 barriers moved by 0.06 eV (root mean square; 4% of their mean), and one of them by about 20%. Another, which moves 26 atoms, didn't converge there. At the same structures, 94 r²SCAN barriers, none of them O₂'s, differed in VASP by 0.05 eV (root mean square; 4% of their mean), and the oxide ion's by 9%. Against the RPA at the same structures, 131 barriers of F, Cl, N₂ and the oxide ion differed by 8% in r²SCAN, 4% in HSE06, 5% in DD-PBE0 and 14% in HISS (root mean squares, over their mean of 1.3 eV). These defects' prefactors weren't tested, and nor was the harmonic approximation.", "lab_check": "We know of no measured barrier or rate that is surely this defect's, so these values are unchecked.", "cell": {"atoms": "In7 Ga21 Zn42 O84", "side_Å": 12.36, "film's_density_g/cm³": 5.44}, "site": "cell 5, site 106 (GaZn3), an O that was chosen at random, apart from its cell's others", "charges": [{"charge": "+1", "start": {"it_is": "a fluoride ion", "its_anions": [{"atom": "F", "its_metals_(and_how_many_O_each_has)": "Ga at 1.91 Å (4 O), Zn at 2.02 Å (3 O), Zn at 2.41 Å (4 O)", "Bader_charge_e": -0.8}]}, "search": "18 relaxations at neighbouring places, 13 NEBs and 16 saddles, some of which may be the same", "hops": [{"hop": "F moves to another place", "its_move_Å": 2.9, "its_metals": {"kept": "Zn", "lost": "GaZn", "gained": "In"}, "from_its_site_at_the_start_and_the_end_Å": [0.5, 3.0], "an_O_ends_within_1_Å_of_where_it_was": false, "saddles_on_the_way": 1, "film's_change": {"furthest_move": "F by 2.90 Å", "move_over_0.5_Å": "1 F and 1 O", "bonds_broken": "1 Zn–O"}, "saddle": {"its_unstable_mode_moves_most": "F", "its_anions": [{"atom": "F", "its_metals_(and_how_many_O_each_has)": "Zn at 2.01 Å (3 O), In at 2.10 Å (5 O), Zn at 2.37 Å (4 O)", "Bader_charge_e": -0.8}], "atoms_within_3.5_Å_of_the_moving_F_xyz": "F 0.00 0.00 0.00; Zn -1.69 -0.87 -0.66; In 1.76 1.12 -0.18; Zn -1.15 1.72 1.17; O -2.08 -0.39 1.16; O 0.27 2.64 0.15; O 1.35 0.62 -2.22; O -0.49 -2.00 -1.79; Ga 0.95 -1.14 -2.53; O 2.86 -0.65 0.25; O 0.52 -1.33 2.63; Zn -1.13 -2.16 1.92; O 2.07 1.17 2.05; Zn 2.01 -1.97 1.50; Zn 0.58 0.53 3.21", "imaginary_wavenumber_cm⁻¹": 94}, "end": {"it_is": "a fluoride ion", "its_anions": [{"atom": "F", "its_metals_(and_how_many_O_each_has)": "Zn at 2.07 Å (3 O), In at 2.14 Å (5 O)", "Bader_charge_e": -0.81}]}, "end_over_the_start_eV": {"r²SCAN": 1.34, "HSE06": 1.4, "DD-PBE0": 1.41, "HISS": 1.42, "HSE06, relaxed": 1.4}, "barrier_eV": {"r²SCAN": 1.54, "HSE06": 1.6, "DD-PBE0": 1.6, "HISS": 1.61, "HSE06, relaxed": 1.6}, "barrier's_range_across_methods": {"eV": 0.06, "percent_of_their_mean": 4}, "repeats": [{"method": "r²SCAN in VASP 6.6.1, with its usual PAW potentials (In_d, Ga_d, Zn, O and F), at 600 eV and at the same k-point and structures. Where a filled level lies within 0.5 eV of the conduction edge, the lower of a singlet and a triplet is taken. A charged cell's PBEsol start warns of BRMIX, as it begins from neutral atoms.", "barrier_eV": 1.58}], "zero-point_change_eV": 0.01, "rates": {"100 °C": {"prefactor_THz": 1.9, "log10_of_the_rate_per_second": {"r²SCAN": -8.6, "HSE06": -9.3, "DD-PBE0": -9.3, "HISS": -9.4, "HSE06, relaxed": -9.3}, "range_in_decades": 0.8}, "250 °C": {"prefactor_THz": 2.1, "log10_of_the_rate_per_second": {"r²SCAN": -2.6, "HSE06": -3.1, "DD-PBE0": -3.1, "HISS": -3.1, "HSE06, relaxed": -3.1}, "range_in_decades": 0.6}, "400 °C": {"prefactor_THz": 2.2, "log10_of_the_rate_per_second": {"r²SCAN": 0.8, "HSE06": 0.4, "DD-PBE0": 0.4, "HISS": 0.3, "HSE06, relaxed": 0.4}, "range_in_decades": 0.5}}}], "barriers_of_the_other_hops_that_were_found,_in_r²SCAN_at_the_lower_cutoff_eV": [2.54, 2.72, 3.05, 3.21, 3.43], "notes": ["r²SCAN's search also met a minimum 0.25 eV under the start, with the defect 3.1 Å away and 2 of the atoms moved by over 0.5 Å."]}], "note_on_the_runs": "A run of rough relaxations has up to four, with the time of all and the steps of the longest.", "run_times": ["rough r²SCAN relaxations of a search, in our DFT code, 5 runs (154 atoms): 353 to 1,277 s each on 4 vCPUs (AMD EPYC, Intel Xeon).", "rough r²SCAN bands, with their saddles and descents, in our DFT code, 13 runs (154 atoms): 128 to 7,028 s each on 4 vCPUs (AMD EPYC, Intel Xeon).", "r²SCAN saddle search and single point, in our DFT code (154 atoms): 206 s on 8 vCPUs (AMD EPYC).", "single points in HSE06, DD-PBE0, HISS, with the search for lower states, in our DFT code, 2 runs (154 atoms): 58 to 59 s each on one H100.", "HSE06 saddle search and single point, in our DFT code (154 atoms): 32 s on one H100.", "r²SCAN relaxation and single point, in our DFT code (154 atoms): 316 s on 8 vCPUs (Intel Xeon).", "HSE06 relaxation and single point, in our DFT code (154 atoms): 20 s on one H100.", "the whole cell's rough r²SCAN force constants, by finite differences, in our DFT code, 2 runs (154 atoms): 168 to 181 s each on one H100."]}